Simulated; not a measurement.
{"formula": "Ba(AsF6)2", "space_group": "P1", "property": "orbital make-up of the electronic states", "method": {"name": "r²SCAN+rVV10, with Löwdin's projections of the states", "program": "our DFT code", "known_error": "In our tests on 61 crystals, our DFT code and VASP agreed within 0.05 eV on a centre and 1 point on a share nine times in ten, but another choice of orbitals often changes a share by 10 to 60% of itself, and typically moves a centre by 0.1 eV, or by 0.3 for an early metal's d and 0.7 for a metal's p."}, "notes": ["Our DFT code projects the states on free atoms' orbitals, made orthogonal by Löwdin's method, and our own script averages over energy, so counts and shares are approximate.", "A shell's centre is the mean energy of the middle 80% of its filled states, over all its element's atoms, and its marks are the means around their 10% and 90% points. Its count includes its share of the bonds, so a formally empty shell has one too.", "What a shell has below the lowest energy that is counted, as in the 2s bands of N, O and F, is left out, so its count can be short.", "Energies are from the valence-band top, and states are counted down to −12 eV, or −17 for Ba 5p and As 4s. A shell may have gaps between its marks, so its centre is a mean and needn't be a level. Weight in a distant band can pull a mark far out, and the centre too.", "The shares of the highest filled and the lowest empty state are means over any states that are degenerate with them. Those within 0.3 eV can differ, since a flatter band nearby can outweigh that state.", "The rest of the states lies in shells that aren't named, such as most elements' outer s, or in no orbital, as between the atoms. Most metals' empty p shells aren't projected on, so their neighbours' counts and shares take in part of that weight.", "The empty d shell of Ba is projected on for the shares, and not for the counts.", "The d shell of Ba is wide enough to take in part of the neighbours' states, so its weight in the filled states can be too high.", "These states are calculated without spin–orbit coupling, which would split Ba 5p.", "The remaining notes are on the crystal's structure and ground state.", "The gap of a halide in r²SCAN+rVV10 is typically 25 to 35% too narrow, by our tests."], "caution": "The crystal's structure or ground state is in some doubt; see the notes after the results.", "structure": {"cell": {"a": 4.907, "b": 5.307, "c": 9.508, "alpha": 89.7, "beta": 104.37, "gamma": 117.48}, "sites": [["Ba", "1a", 0, 0, 0], ["As", "1a", 0.2495, 0.5433, 0.7354], ["As", "1a", 0.3627, 0.6747, 0.2629], ["F", "1a", 0.0426, 0.512, 0.0935], ["F", "1a", 0.3313, 0.8524, 0.8504], ["F", "1a", 0.1953, 0.2412, 0.6461], ["F", "1a", 0.1375, 0.4071, 0.348], ["F", "1a", 0.1862, 0.8836, 0.2862], ["F", "1a", 0.6294, 0.7476, 0.7139], ["F", "1a", 0.4489, 0.4612, 0.9035], ["F", "1a", 0.562, -0.0669, 0.1511], ["F", "1a", 0.5146, 0.4653, 0.2059], ["F", "1a", 0.676, 0.8453, 0.4116], ["F", "1a", 1.0668, 0.6446, 0.5895], ["F", "1a", 0.9018, 0.3549, 0.7907]], "relaxed_in": "r²SCAN+rVV10", "starting_structure": "a guess, made by putting other elements into another crystal's structure, and relaxing or resizing it with learned potentials"}, "values": {"filled_shells": {"Ba 5p": {"electrons_per_atom": 6.0, "centre_eV": -8.49, "lower_mark_eV": -8.8, "upper_mark_eV": -6.9}, "As 4s": {"electrons_per_atom": 0.6, "centre_eV": -8.22, "lower_mark_eV": -8.7, "upper_mark_eV": -7.9}, "As 4p": {"electrons_per_atom": 0.9, "centre_eV": -4.46, "lower_mark_eV": -4.6, "upper_mark_eV": -3.6}, "F 2p": {"electrons_per_atom": 5.6, "centre_eV": -1.69, "lower_mark_eV": -4.7, "upper_mark_eV": -0.2}}, "shares_within_0.3_eV_of_the_valence_band_top_percent": {"F 2p": 99}, "shares_within_0.3_eV_of_the_conduction_band_bottom_percent": {"As 4s": 39, "F 2p": 35, "Ba 5d": 1, "the rest": 25}, "shares_of_the_highest_filled_state_percent": {"F 2p": 100}, "shares_of_the_lowest_empty_state_percent": {"As 4s": 36, "F 2p": 32, "Ba 5d": 1, "the rest": 30}}, "ground_state": {"method": "r²SCAN+rVV10", "program": "our DFT code", "energy_above_hull_meV_per_atom": 0, "magnetic_order": "none"}, "notes_on_the_results": {"notes": ["The highest energy at which Ba 5p holds most of the states is −8.42 eV, with no empty range between that and the next filled states.", "The remaining notes are on the crystal's structure and ground state.", "The crystal's relaxation moved far from the starting structure."]}, "run_times": {"this_property": ["Our DFT code, r²SCAN+rVV10 single point with density of states, 2 runs (15 atoms, 108 k-points, 936-point k-mesh for the density of states): 67 to 73 s each on 16 vCPUs (AMD EPYC).", "Of these, the runs added for the analysis of the shells (methods run: r²SCAN+rVV10) used 18 vCPU-minutes.", "Of these, the runs added for the analysis of the band edges (methods run: r²SCAN+rVV10) used 19 vCPU-minutes.", "A calculation may also rest on runs that weren't added for it."]}}